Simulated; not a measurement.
{"formula": "Ra(H2S)(SH)2", "space_group": "Pmc2_1", "property": "orbital make-up of the electronic states", "method": {"name": "r²SCAN+rVV10, with Löwdin's projections of the states", "program": "our DFT code", "known_error": "In our tests on 61 crystals, our DFT code and VASP agreed within 0.05 eV on a centre and 1 point on a share nine times in ten, but another choice of orbitals often changes a share by 10 to 60% of itself, and typically moves a centre by 0.1 eV, or by 0.3 for an early metal's d and 0.7 for a metal's p."}, "notes": ["Our DFT code projects the states on free atoms' orbitals, made orthogonal by Löwdin's method, and our own script averages over energy, so counts and shares are approximate.", "A shell's centre is the mean energy of the middle 80% of its filled states, over all its element's atoms, and its marks are the means around their 10% and 90% points. Its count includes its share of the bonds, so a formally empty shell has one too.", "Energies are from the valence-band top, and states are counted down to −12 eV, or −17 for S 3p. A shell may have gaps between its marks, so its centre is a mean and needn't be a level. Weight in a distant band can pull a mark far out, and the centre too.", "The shares of the highest filled and the lowest empty state are means over any states that are degenerate with them. Those within 0.3 eV can differ, since a flatter band nearby can outweigh that state.", "The empty d shell of Ra is projected on for the shares, and not for the counts.", "The d shell of Ra is wide enough to take in part of the neighbours' states, so its weight in the filled states can be too high.", "The values leave out spin–orbit coupling.", "The remaining notes are on the crystal's structure and ground state.", "Nearly all the compounds of Ra from which the hull is built are copies of like elements' compounds, so a missing competing phase is likelier than usual.", "The gap in r²SCAN+rVV10 is typically 20 to 30% too narrow, by our tests."], "caution": "Some of these results are doubtful; see the notes after them.", "values": {"filled_shells": {"H 1s": {"electrons_per_atom": 0.6, "centre_eV": -5.27, "lower_mark_eV": -11.4, "upper_mark_eV": -3.5}, "S 3p": {"electrons_per_atom": 4.9, "centre_eV": -1.73, "lower_mark_eV": -4.9, "upper_mark_eV": -0.2}}, "shares_within_0.3_eV_of_the_valence_band_top_percent": {"S 3p": 93, "Ra 6d": 3, "the rest": 3}, "shares_within_0.3_eV_of_the_conduction_band_bottom_percent": {"Ra 6d": 40, "H 1s": 12, "S 3p": 8, "the rest": 40}, "shares_of_the_highest_filled_state_percent": {"S 3p": 96, "Ra 6d": 1, "the rest": 3}, "shares_of_the_lowest_empty_state_percent": {"Ra 6d": 29, "H 1s": 11, "S 3p": 6, "the rest": 55}}, "structure": {"cell": {"a": 4.685, "b": 8.232, "c": 8.234}, "sites": [["Ra", "2a", 0, 0.1479, 0], ["H", "2b", 0.5, 0.182, 0.3544], ["H", "2b", 0.5, 0.4709, 0.8356], ["H", "4c", 0.2118, 0.3669, 0.5645], ["S", "2a", 0, 0.2568, 0.6032], ["S", "2b", 0.5, 0.04, 0.273], ["S", "2b", 0.5, 0.4295, 0.9938]], "relaxed_in": "r²SCAN+rVV10", "starting_structure": "a guess, made by putting other elements into another crystal's structure, with its cell estimated from like compounds, by learned potentials and a fit to DFT's volumes"}, "ground_state": {"method": "r²SCAN+rVV10", "program": "our DFT code", "energy_above_hull_meV_per_atom": 0, "magnetic_order": "none"}, "notes_on_the_results": {"notes": ["The rest of the states lies in shells that aren't named, such as most elements' outer s, or in no orbital, as between the atoms. At the conduction-band bottom it is so large that the named shells are a poor description. Most metals' empty p shells aren't projected on, so their neighbours' counts and shares take in part of that weight.", "The remaining notes are on the crystal's structure and ground state.", "Started from a learned potential's guess instead, DFT relaxes the crystal into another form, with space group Pmc2_1 and 19.07 Å³ per atom, which is 4 meV per atom lower."]}, "run_times": {"this_property": ["Our DFT code, r²SCAN+rVV10 single point with density of states, 2 runs (16 atoms, 54 k-points, 588-point k-mesh for the density of states): 52 to 54 s each on 16 vCPUs (Intel Xeon).", "Of these, the runs added for the analysis of the shells (methods run: r²SCAN+rVV10) used 14 vCPU-minutes.", "Of these, the runs added for the analysis of the band edges (methods run: r²SCAN+rVV10) used 14 vCPU-minutes.", "A calculation may also rest on runs that weren't added for it."]}}